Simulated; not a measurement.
{"material": "amorphous Si₆₉Al₂₄Sc₇ oxynitride with 33% N", "family": "silicate, aluminate and oxynitride glasses", "design": {"Al": 24, "Mg": 0, "Sr": 0, "La": 0, "Y": 0, "Sc": 7, "Ta": 0, "Ti": 0, "nitrogen": 33}, "nominal_atomic_percent": {"Si": 26.71, "Al": 9.29, "Sc": 2.71, "O": 41.07, "N": 20.23}, "method": "One small cell of this glass, which a learned potential quenched from the melt. r²SCAN in the DFT code relaxed the atoms without spin, in a cell whose volume the potential had set, and HSE06 was run on the result. A gap lies between a cell's highest filled and lowest empty levels at Γ, so tail and defect states count. The formation energy is from the elements' crystals and O₂ and N₂ molecules, with no correction. The quench is many orders of magnitude faster than any real melt's, and the glass has no hydrogen or pores, so a deposited film may be denser or lighter. This composition may crystallise, unmix or lose nitrogen when it is really melted.", "check_against_measurements": "None of these values has been checked against measurements.", "atoms_in_the_cell": {"Al": 8, "N": 16, "O": 33, "Sc": 2, "Si": 21}, "shows_crystalline_order": false, "formation_energy_ev_per_atom": -2.319, "r2scan_gap_ev": 2.646, "hse06_gap_ev": 3.909, "relaxation": {"converged": true, "steps": 6, "energy_change_ev": -0.11, "largest_force_left_ev_per_angstrom": 0.058}, "structure_from_the_learned_potential": {"cubic_cell_side_angstrom": 9.976, "positions_angstrom": {"Al": [[7.536, 6.264, 3.018], [7.076, 1.071, 5.481], [8.4, 5.96, 7.476], [2.199, 0.534, 2.304], [4.54, 1.144, 4.338], [9.767, 9.28, 2.07], [0.56, 1.255, 9.614], [4.483, 7.16, 8.325]], "N": [[8.287, 0.301, 2.5], [4.554, 4.917, 1.998], [2.451, 4.62, 6.205], [7.221, 1.629, 7.41], [5.775, 8.852, 1.76], [4.846, 3.315, 7.243], [9.28, 3.238, 2.282], [0.327, 2.51, 7.009], [3.606, 9.885, 3.408], [3.871, 5.743, 4.162], [4.517, 3.08, 4.459], [7.412, 7.924, 3.77], [1.736, 4.883, 2.265], [4.632, 5.504, 9.143], [3.339, 9.917, 0.857], [8.713, 2.393, 9.552]], "O": [[6.775, 2.348, 1.994], [3.476, 8.583, 8.475], [0.738, 0.424, 1.122], [2.098, 0.924, 8.501], [0.393, 3.972, 4.643], [9.825, 7.769, 1.206], [9.819, 5.179, 6.965], [9.795, 7.915, 5.148], [7.52, 9.51, 9.884], [6.163, 0.395, 4.009], [3.389, 3.299, 0.398], [9.297, 5.118, 0.27], [5.226, 0.928, 6.056], [4.276, 6.634, 6.693], [1.025, 9.316, 3.391], [4.872, 0.934, 8.761], [1.005, 3.037, 0.283], [7.994, 2.193, 4.511], [6.044, 7.877, 8.892], [7.979, 9.593, 5.911], [7.724, 7.253, 6.513], [3.328, 7.415, 2.031], [6.555, 5.026, 3.712], [8.807, 7.164, 8.794], [7.427, 6.885, 1.063], [2.174, 2.244, 2.556], [1.322, 9.87, 6.036], [5.891, 3.49, 9.695], [9.192, 5.793, 3.058], [7.097, 4.894, 7.789], [9.535, 0.422, 8.246], [2.238, 7.472, 5.22], [2.794, 1.969, 6.115]], "Sc": [[7.986, 8.973, 7.959], [6.758, 1.575, 0.244]], "Si": [[1.548, 1.261, 6.875], [3.462, 0.036, 9.183], [3.201, 5.88, 2.593], [2.169, 3.389, 1.461], [4.054, 8.94, 2.068], [0.169, 4.514, 3.148], [4.608, 4.371, 0.423], [3.164, 6.175, 5.64], [8.211, 8.115, 5.229], [6.576, 8.243, 0.401], [8.836, 1.948, 7.881], [8.121, 2.039, 2.901], [6.92, 9.363, 2.997], [1.218, 8.688, 4.918], [9.403, 3.532, 0.606], [5.647, 4.447, 8.248], [8.99, 6.706, 0.381], [3.658, 3.375, 5.956], [5.021, 4.522, 3.653], [5.49, 1.742, 7.432], [0.756, 4.102, 6.226]]}}, "structure_relaxed_by_dft": {"cubic_cell_side_angstrom": 9.976, "positions_angstrom": {"Al": [[7.508, 6.258, 3.037], [7.084, 1.078, 5.471], [8.395, 5.941, 7.498], [2.219, 0.536, 2.295], [4.546, 1.149, 4.32], [9.785, 9.274, 2.074], [0.563, 1.258, 9.621], [4.456, 7.144, 8.309]], "N": [[8.313, 0.285, 2.525], [4.539, 4.92, 1.992], [2.466, 4.628, 6.205], [7.23, 1.646, 7.399], [5.78, 8.854, 1.762], [4.857, 3.308, 7.231], [9.286, 3.239, 2.292], [0.328, 2.512, 7.005], [3.614, 9.892, 3.4], [3.864, 5.769, 4.149], [4.493, 3.088, 4.452], [7.38, 7.917, 3.797], [1.732, 4.883, 2.273], [4.608, 5.492, 9.129], [3.347, 9.914, 0.836], [8.71, 2.393, 9.566]], "O": [[6.8, 2.338, 1.979], [3.456, 8.576, 8.424], [0.75, 0.419, 1.119], [2.089, 0.907, 8.5], [0.394, 4.027, 4.656], [9.853, 7.766, 1.196], [9.827, 5.18, 6.989], [9.777, 7.92, 5.158], [7.531, 9.496, 9.866], [6.183, 0.432, 3.979], [3.379, 3.3, 0.402], [9.292, 5.122, 0.28], [5.26, 0.921, 6.039], [4.313, 6.624, 6.667], [1.04, 9.311, 3.395], [4.867, 0.914, 8.723], [1.003, 3.034, 0.277], [8.002, 2.203, 4.503], [5.998, 7.865, 8.924], [7.949, 9.583, 5.932], [7.739, 7.249, 6.538], [3.323, 7.426, 2.003], [6.547, 4.999, 3.708], [8.804, 7.149, 8.81], [7.431, 6.895, 1.07], [2.169, 2.241, 2.559], [1.314, 9.878, 6.029], [5.868, 3.475, 9.701], [9.177, 5.812, 3.063], [7.087, 4.887, 7.808], [9.533, 0.442, 8.244], [2.223, 7.472, 5.243], [2.804, 1.958, 6.135]], "Sc": [[8.009, 8.949, 7.968], [6.777, 1.582, 0.244]], "Si": [[1.549, 1.252, 6.876], [3.461, 0.011, 9.165], [3.206, 5.898, 2.577], [2.169, 3.39, 1.476], [4.058, 8.947, 2.065], [0.171, 4.533, 3.148], [4.596, 4.371, 0.423], [3.175, 6.194, 5.628], [8.193, 8.117, 5.243], [6.577, 8.249, 0.402], [8.828, 1.96, 7.885], [8.139, 2.03, 2.905], [6.926, 9.357, 2.998], [1.204, 8.679, 4.92], [9.412, 3.535, 0.619], [5.636, 4.432, 8.26], [8.992, 6.71, 0.404], [3.654, 3.373, 5.953], [5.0, 4.535, 3.645], [5.497, 1.739, 7.419], [0.774, 4.122, 6.231]]}}, "run_times": ["a learned potential's quench at 7 K/ps in LAMMPS, 4 melts to a run, 4 runs (398 to 403 atoms): 4,368 to 4,485 s each on 4 vCPUs (AMD EPYC).", "a learned potential's quench of 6 small cells in LAMMPS (80 atoms): 397 s on 4 vCPUs (AMD EPYC).", "r²SCAN relaxation, 6 runs (80 to 83 atoms): 21 to 39 s each on 16 vCPUs (AMD EPYC).", "r²SCAN single point, 6 runs (80 to 83 atoms): 6 to 11 s each on 16 vCPUs (AMD EPYC, Intel Xeon).", "HSE06 single point, 6 runs (80 to 83 atoms): 11 to 24 s each on 16 vCPUs (AMD EPYC)."]}